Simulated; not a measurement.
{"reaction": "Pt(CH3O)2F4 + CH3OH → Pt(CH3O)3F3 + HF", "what": "Protolysis in the gas: the CH3O of CH3OH takes the place of F on Pt, and that leaves with its H.", "about": "One reaction of two uncharged molecules in the gas. The first is a precursor for atomic layer or chemical vapour deposition, a fragment of one or the product of its earlier exchanges, and the other a co-reactant, etchant, by-product or radical that it may meet. Such reactions run where doses overlap, and are only analogues of those on a surface. The reaction was listed by rule, so the same pair may react faster in another way, and its molecules may never have been made. Each is taken as a monomer, though some, such as BH3 and many of Al's, dimerise. Formulas show which atoms are joined, and no multiple bonds.", "method": {"program": "PySCF 2.15.1, in Gaussian basis sets with density fitting. Elements beyond Kr have scalar-relativistic core potentials, and lighter ones no relativity.", "search": "The learned potential OrbMol-v2 searched each molecule's shapes, conformers and spins. It sought the path from random guesses with the bonds half made, and by drawing the free molecules together, and followed each saddle down on both sides. Isomers of one complex are taken to interconvert freely.", "structures": "The lowest few forms of each molecule and the lowest path's saddles were relaxed in ωB97X-D3(BJ), in def2-TZVP with def2-SVP on C and H. So were that path's intermediates, and the reactants' complex and the deepest one where the potential binds them by over 34 kJ/mol, in one whole spin. That functional also gave the harmonic vibrations (by finite differences), the dipoles, the Mayer bond orders and the Hirshfeld charges, whose free atoms are spherical, spin-restricted Hartree–Fock ones.", "energies": "Single points on those structures in def2-TZVPD, with no counterpoise correction. ωB97M-V is the main method, and each molecule has the spin that is lowest in it. Open shells are unrestricted, and so is a singlet saddle, pair's complex or molecule with a partly filled d shell, where ωB97X-D3(BJ) finds that lower. Those states were tested for stability only in that functional, from which the others start. The d⁰ molecules of Cr, Ru and Os were tested too, unless a doubt says otherwise, but are taken as open shells only where all four functionals prefer that by 8 kJ/mol or more, since exact exchange favours it. Other singlet molecules are restricted and untested. r²SCAN has no exact exchange, and usually puts barriers too low. Spin–orbit coupling is left out, but for the levels of free O, OH and halogen atoms, which are from separate first-order PBE0 runs in our DFT code.", "thermal_terms": "Ideal gases at 1 bar, of rigid rotors with unscaled harmonic vibrations, each in one conformer. The entropy of modes under about 100 cm⁻¹ is damped by Grimme's formula. All the methods share these terms.", "rates": "Transition-state theory from the free reactants over each saddle, with Eckart's tunnelling. That is in series with their meeting, as hard spheres 5 Å across, and with the products' parting, by detailed balance with such a meeting (or for a single product, with its falling apart at kT/h). They're forward rates, in the limit of high pressure, with any complex in a steady state. An error of 10 kJ/mol changes one eightfold at 300 °C. The shared entropies' error can be tenfold too, and isn't in the spread."}, "known_errors": ["Against measurements on small molecules, ωB97M-V missed three of our five marks. Its reaction enthalpies are off by 7 kJ/mol on average (8%) in 27 cases with no transition metal, which passed, and by 20 (24%) in 14 with one, which missed. Its 16 rates of abstraction are off threefold on average, which passed. Its 12 other rates are off twentyfold, and their changes between like cases by 106%, which missed. The worst are its only two of transition metals: Ti(NMe2)4 with NH3 is ten million times too slow, for no known reason, and Fe(CO)4 with H2, which changes spin, 20,000 times too fast. Its 20 activation energies are off by 7 kJ/mol (42%), which missed. In that order CCSD(T), which lacks that Ti case, is off by 6%, 16%, elevenfold, eightfold and 21%. Four more cases have no calculated rate. Nearly all the rates are of silanes and germanes, and none is of Mo, W, Ru, Rh or Ir, nor of an exchange between centres, a silylation, an addition to an oxo or a transfer of O.", "In 47 random cases with a rate, most of them small, a separate search from other random starts gave one over ten times higher in 1 (2%), by 300,000 times, and over ten times lower in 2.", "DFT refines only the potential's lowest saddle for a stage, unless that fails. "], "molecules": {"Pt(CH3O)2F4": {"spin": "triplet", "other_spins_over_it_kJ_mol": {"singlet, as one determinant that mixes spins (⟨S²⟩ is 1.00 in ωB97M-V), so the pure spin's gap can be twice this": {"ωB97M-V": 0.5, "PW6B95-D3(BJ)": 1.2, "PBE0-D3(BJ)": 1.7, "r²SCAN-D4": 3.7}}, "reacting_bonds": ["Pt–F 1.89 Å, order 0.74"], "charges_e": ["Pt +0.80"], "dipole_D": 5.56, "symmetry_number": 2}, "CH3OH": {"spin": "singlet", "reacting_bonds": ["H–O 0.96 Å, order 0.98"], "dipole_D": 1.78, "symmetry_number": 1}, "Pt(CH3O)3F3": {"search": "This form is from a further search, which made its ligands change places. It's 6 kJ/mol under the first search's in ωB97M-V, from which the path was sought.", "spin": "triplet", "reacting_bonds": ["Pt–O 1.94 Å, order 0.80"], "charges_e": ["Pt +0.80"], "dipole_D": 3.12, "symmetry_number": 1}, "HF": {"spin": "singlet", "reacting_bonds": ["H–F 0.93 Å, order 0.97"], "dipole_D": 1.9, "symmetry_number": 1}}, "reaction_enthalpy_at_298_K_kJ_mol": {"ωB97M-V": -23.9, "PW6B95-D3(BJ)": -33.6, "PBE0-D3(BJ)": -35.0, "r²SCAN-D4": -41.7, "range": "17.8 kJ/mol, 53% of their mean size", "signs": "agree"}, "of_which_zero_point_kJ_mol": -5.7, "reaction_entropy_at_298_K_J_mol_K": -19.0, "ωB97M-V_reaction_free_energy_at_1_bar_kJ_mol": {"100 °C": -16.5, "200 °C": -14.3, "300 °C": -12.2, "400 °C": -10.2}, "paths": [{"whole_spin": "triplet", "tries": 208, "path": "The lowest found. A lower one may exist.", "stages": [{"saddle_between": "the reactants' complex and the products' complex, by descents in DFT", "imaginary_mode_cm-1": "130i", "enthalpy_over_the_free_reactants_at_298_K_kJ_mol": {"ωB97M-V": 49.0, "PW6B95-D3(BJ)": 54.6, "PBE0-D3(BJ)": 61.3, "r²SCAN-D4": 77.4, "range": "28.4 kJ/mol, 47% of their mean size", "signs": "agree"}, "of_which_zero_point_kJ_mol": -3.2, "entropy_at_298_K_J_mol_K": -141.9, "parting": ["Pt–F 2.75 Å, order 0.14", "H–O 1.75 Å, order 0.04"], "forming": ["Pt–O 2.85 Å, order 0.08", "H–F 0.94 Å, order 0.92"], "charge_on_the_first_reactants_atoms_e": -0.27, "spin_on_them": 1.0, "structure_Å": "Pt 0.00 0.00 0.00; C 1.70 -1.68 1.47; H 2.60 -1.64 2.11; H 1.83 -2.43 0.68; H 0.83 -1.93 2.09; O 1.61 -0.36 0.96; C 2.14 1.27 -1.36; H 1.83 2.19 -0.82; H 2.59 1.48 -2.34; H 2.83 0.73 -0.68; O 1.00 0.48 -1.55; F -1.64 0.21 -2.20; F -1.05 -0.49 1.52; F 0.12 1.83 0.61; F -0.18 -1.80 -0.61; C -2.86 1.77 1.13; H -2.79 0.97 1.89; H -2.00 2.43 1.39; H -3.83 2.30 1.15; O -2.59 1.19 -0.08; H -2.34 0.58 -1.70"}], "lowest_complexes_found": [{"what": "the products' complex", "enthalpy_over_the_free_reactants_at_298_K_kJ_mol": {"ωB97M-V": -64.4, "PW6B95-D3(BJ)": -66.3, "PBE0-D3(BJ)": -67.0, "r²SCAN-D4": -73.0, "range": "8.6 kJ/mol, 13% of their mean size", "signs": "agree"}, "entropy_at_298_K_J_mol_K": -141.6, "parting": ["Pt–F 3.54 Å, order 0.04", "H–O 2.75 Å, order 0.00"], "forming": ["Pt–O 2.01 Å, order 0.59", "H–F 0.95 Å, order 0.89"], "charge_on_the_first_reactants_atoms_e": -0.32, "spin_on_them": 1.13}]}], "rates": {"°C": [100, 200, 300, 400], "log10_rate_constant_cm3_per_molecule_and_s": {"ωB97M-V": [-20.8, -19.3, -18.2, -17.5], "PW6B95-D3(BJ)": [-21.6, -19.9, -18.8, -17.9], "PBE0-D3(BJ)": [-22.5, -20.6, -19.4, -18.5], "r²SCAN-D4": [-24.8, -22.4, -20.8, -19.7], "range": [4.0, 3.1, 2.6, 2.2]}, "ωB97M-V_log10_chance_per_collision": [-11.4, -9.9, -9.0, -8.2], "ωB97M-V_limited_at_300_°C_by": "a saddle", "ωB97M-V_tunnelling_factor_at_the_highest_saddle": [1.0, 1.0, 1.0, 1.0]}, "doubts": ["An open 5d shell has strong spin–orbit coupling, which is left out, and can move these energies by tens of kJ/mol."], "run_times": ["search over shapes, conformers and spins, with the learned potential OrbMol-v2, 4 runs (2 to 19 atoms): 12 to 107 s each on 4 vCPUs (AMD EPYC, Intel Xeon).", "ωB97X-D3(BJ) relaxations and vibrations, and single points in four functionals, in PySCF (15 atoms): 5,764 s on 8 vCPUs (AMD EPYC).", "search for forms with the ligands in other places, with the learned potential OrbMol-v2, 2 runs (15 to 19 atoms): 25 to 77 s each on 4 vCPUs (AMD EPYC, Intel Xeon).", "ωB97X-D3(BJ) relaxations and vibrations, and single points in four functionals, in PySCF, 2 runs (2 to 6 atoms): 10 to 31 s each on 4 vCPUs (AMD EPYC).", "ωB97X-D3(BJ) relaxations and vibrations, and single points in four functionals, in PySCF, 2 runs (19 atoms): 2,838 to 11,938 s each on 16 vCPUs (AMD EPYC, Intel Xeon).", "search for a reaction's path, with the learned potential OrbMol-v2, 2 runs (21 atoms): 643 to 935 s each on 16 vCPUs (AMD EPYC, Intel Xeon).", "ωB97X-D3(BJ) saddle search and vibrations, and single points in four functionals, in PySCF (21 atoms): 11,340 s on 16 vCPUs (AMD EPYC).", "ωB97X-D3(BJ) relaxation of a complex, its vibrations, and single points in four functionals, in PySCF (21 atoms): 4,488 s on 16 vCPUs (Intel Xeon).", "ωB97X-D3(BJ) relaxation of a complex, in PySCF (21 atoms): 1,722 s on 16 vCPUs (AMD EPYC)."]}